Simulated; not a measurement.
{"property": "local vibrational modes of a defect", "host": "wurtzite GaN", "formula": "GaN", "defect": "P on a site of N paired with an interstitial F", "symbol": "P_N–F_i", "charge": "+3", "space_group_of_the_host": "P6_3mc", "series": ["Local modes of P on a site of N paired with another defect, in wurtzite GaN", "Local modes of P_N–F_i in wurtzite GaN, by charge", "Local modes of P_N–F_i(+3) across hosts"], "method": "Every value is calculated by DFT, and not measured, in the plane-wave PAW program VASP 6.6.1, and is in the meta-GGA r²SCAN unless it's under another method's name. The cell has 72 sites, on the lattice of r²SCAN in our DFT code, with one mean-value k-point, a cutoff of 500 eV and the PAW files F_GW_new, Ga_d_GW, N_GW_new and P_GW. Its charge has a uniform background, and its forces no correction for that. Each run began with a rough one in PBEsol, from neutral atoms, whose mismatch in charge can set off a BRMIX warning there. The form and spin that it starts from were the lowest at this charge in HSE06, in a search of many sites, shapes and spins in our DFT code, on an earlier build, in which this charge is stable for some Fermi levels. That leaves out states whose carrier spreads into the host's bands. Such a search misses a lower form in about 4% of cases. r²SCAN relaxed that start, and moved each light atom (P#1 and F#2) by ±0.02 Å along three axes. The other force constants began as the perfect supercell's in r²SCAN, with guessed springs for new bonds. Those that a local mode needs were then calculated, by further moves along it, until at least 95% of it lay along calculated moves. That analysis is by our own code. To compare methods, the screened hybrid HSE06 and the GGAs PBEsol and RPBE were each set to relax the defect in that cell, and to move it there along the highest of those modes, up to three (only the highest of a degenerate set), allowing for a small change in their shape. All keep that one lattice. Each method's own would change its values. There is no dispersion term, spin–orbit coupling, temperature or zero-point expansion of the lattice.", "lab_check": "For modes of heavier atoms, r²SCAN passed a check against 45 measured lines in semiconductors, with none in an oxide. It found no mode for one. Its harmonic values of the rest were 2.0% off on average and 9% at worst, and its changes between defects in one host were 8% off, with the right sign in 269 of the 270 that were over 3%. HSE06 was about 2% off, and PBEsol and RPBE 3 to 4% too low. Over both H and heavier atoms, 45 isotope shifts were 4.6% off. Most of the measured lines were read in abstracts, reviews and tables, and no mode in a gap of the host's bands was among them.", "known_error": "In 95 defects in oxides, nitrides and other crystals with wide gaps, a cell of about twice this size changed local modes by 0.5% on average and 2.6% at most, but for one that relaxed otherwise. A 2×2×2 k-mesh changed those of about 120 defects by 0.2% on average and 3% at most. Harder PAW files at 950 eV changed 115 defects' modes by 0.5% on average and 7% at most. Moving every atom changed three defects' by at most 0.2%. A mode near a band's edge can count as local in one cell and not in another, and one can be missed if it's weakly localised, above all in a gap, or if it lies mostly on a displaced neighbour. Under 1,000 cm⁻¹ HSE06's values, which come from its forces, are now and then rough. ", "definitions": "A local mode here lies outside the perfect crystal's phonon bands (over 1% above their top, or in a gap and 2.5% clear of them), and has at least 30% of its kinetic energy on the light atoms and their neighbours. The defect's other atoms may have modes of their own, which are given apart, and only where they were calculated and lie over 2% above the bands. The point group is that of the atoms within about 3 Å of the defect, to 0.05 Å. Modes that it makes degenerate are given as one, at their mean, since the cell's shape and its k-points can split them, and can lower the point group too. Wavenumbers are harmonic unless they're called anharmonic, and are for each element's commonest isotope. Whether a mode shows in infrared absorption or Raman scattering isn't calculated. A light atom's force constants and own wavenumbers are with every other atom held, along its three principal axes, and aren't lines of a spectrum. Its quartiles are those of the wavenumbers among which its kinetic energy along that axis is shared once all atoms move. Inside the host's bands these are rough, since they rest mostly on the perfect crystal's force constants, and are no sharp lines. A small v is a vacancy.", "notes": ["In the search r²SCAN preferred a somewhat different structure, so in r²SCAN this one may be metastable.", "RPBE has no values, as by our test it relaxed to another structure, or put the unpaired electrons elsewhere."], "structure_in_r²SCAN": {"shape": "One P lies between the sites, with 2 N at 1.71 to 1.78 Å and 5 Ga at 2.15 to 2.73 Å. One F lies 0.77 Å from a 4-fold site of N, with 3 Ga at 1.93 to 2.18 Å and 1 P at 2.43 Å. Those two atoms are 2.43 Å apart. Of the host's other atoms, these have drawn apart: Ga–N from 1.95 to 2.83 Å and Ga–N from 1.95 to 2.93 Å.", "point_group": "C1", "atoms_Å": {"P#1": "0.000 0.000 0.000", "F#2": "2.421 -0.092 0.226", "N#3": "-1.681 -0.129 0.271", "N#4": "0.102 0.879 -1.546", "Ga#5": "3.595 1.119 1.161", "Ga#6": "0.257 1.517 1.504", "Ga#7": "1.815 -0.010 -1.847", "Ga#8": "1.614 -1.942 1.041", "Ga#9": "-1.735 -0.043 -1.744", "Ga#10": "-1.574 -1.928 1.090"}, "largest_force_left_eV/Å": 0.005}, "electrons_in_r²SCAN": {"net_spin_μB": 0, "least_gap_within_one_spin_at_the_k_point_eV": 2.59, "energies_of_other_net_spins_above_it_unrelaxed_eV": {"2 μB": 2.47}}, "top_of_the_host's_phonon_bands_in_r²SCAN": "742 cm⁻¹, from the force constants of a perfect cell of 156 sites. Those lack the long-range field of the longest longitudinal optical waves, which may lie higher, or in a gap. Without that field a gap among the optical bands can also close, and a mode in it then isn't listed.", "local_modes": [{"r²SCAN_wavenumber_cm⁻¹": 854, "degeneracy": 1, "lies": "15% above the host's phonon bands", "motion": "It mainly stretches N#3–P#1.", "shares_of_its_kinetic_energy": {"N#3": 0.71, "P#1": 0.21}, "moves_for_a_longest_of_1": {"P#1": "0.36 0.03 -0.03", "N#3": "-0.97 0.05 0.26"}, "changes_of_bonds_with_those_moves": {"P#1–N#3": 1.35, "P#1–Ga#9": 0.25, "P#1–Ga#7": -0.29, "P#1–Ga#10": 0.25, "P#1–Ga#8": -0.2}, "direction_of_P#1's_move": "85° from the c axis", "isotopes_in_r²SCAN": [{"change": "¹⁵N in place of ¹⁴N at N#3", "wavenumber_cm⁻¹": 834, "shift_cm⁻¹": -20.2}], "by_method_cm⁻¹": {"r²SCAN": 854, "HSE06": 869, "PBEsol": 819}, "methods'_range_as_%_of_their_mean": 5.9}, {"r²SCAN_wavenumber_cm⁻¹": 482, "degeneracy": 1, "lies": "in the gap between the host's phonon bands, from 342 to 538 cm⁻¹", "shares_of_its_kinetic_energy": {"N#4": 0.44, "N#3": 0.29, "P#1": 0.06, "F#2": 0.05}, "moves_for_a_longest_of_1": {"P#1": "-0.20 -0.10 0.12", "F#2": "0.24 0.12 0.12", "N#3": "0.06 0.13 0.80", "N#4": "-0.69 -0.49 -0.53", "Ga#7": "0.09 0.00 -0.02", "Ga#10": "0.00 0.04 -0.06"}, "changes_of_bonds_with_those_moves": {"P#1–N#3": -0.16, "P#1–N#4": 0.34, "P#1–Ga#7": 0.3, "P#1–Ga#10": -0.28, "F#2–Ga#5": -0.32, "F#2–Ga#7": 0.17, "F#2–Ga#8": 0.14}, "by_method_cm⁻¹": {"r²SCAN": 482, "HSE06": 481, "PBEsol": 460}, "methods'_range_as_%_of_their_mean": 4.6}, {"r²SCAN_wavenumber_cm⁻¹": 471, "degeneracy": 1, "lies": "in the gap between the host's phonon bands, from 342 to 538 cm⁻¹", "motion": "It mainly stretches Ga#6–P#1.", "shares_of_its_kinetic_energy": {"P#1": 0.29, "N#3": 0.26, "N#4": 0.18, "Ga#6": 0.11, "Ga#9": 0.03}, "moves_for_a_longest_of_1": {"P#1": "0.12 -0.67 -0.23", "N#3": "-0.16 -0.65 -0.74", "N#4": "-0.19 -0.35 -0.72", "Ga#6": "0.03 0.22 0.19", "Ga#9": "0.07 0.05 0.13", "Ga#10": "0.04 0.08 0.01"}, "changes_of_bonds_with_those_moves": {"P#1–N#3": 0.19, "P#1–N#4": 0.56, "P#1–Ga#6": 0.91, "P#1–Ga#9": -0.23, "P#1–Ga#7": -0.29, "P#1–Ga#10": -0.39, "P#1–Ga#8": -0.48}, "direction_of_P#1's_move": "71° from the c axis", "by_method_cm⁻¹": {"r²SCAN": 471, "HSE06": 475, "PBEsol": 449}, "methods'_range_as_%_of_their_mean": 5.6}, {"r²SCAN_wavenumber_cm⁻¹": 453, "degeneracy": 1, "lies": "in the gap between the host's phonon bands, from 342 to 538 cm⁻¹", "motion": "It mainly stretches Ga#5–F#2.", "shares_of_its_kinetic_energy": {"F#2": 0.61, "N#3": 0.12, "P#1": 0.09, "Ga#5": 0.05}, "moves_for_a_longest_of_1": {"P#1": "0.26 -0.15 0.01", "F#2": "-0.88 -0.39 -0.26", "N#3": "0.31 0.25 0.31", "N#4": "-0.06 -0.08 -0.18", "Ga#5": "0.12 0.07 0.06", "Ga#6": "0.00 0.04 0.03", "Ga#9": "-0.04 -0.02 -0.08"}, "changes_of_bonds_with_those_moves": {"P#1–N#4": 0.18, "P#1–Ga#6": 0.12, "P#1–Ga#9": 0.28, "P#1–Ga#7": -0.21, "P#1–Ga#8": -0.29, "F#2–Ga#5": 1.06, "F#2–Ga#7": -0.51, "F#2–Ga#8": -0.57}, "direction_of_F#2's_move": "75° from the c axis", "isotopes_in_r²SCAN": [{"change": "¹⁵N in place of ¹⁴N at N#3", "wavenumber_cm⁻¹": 450, "shift_cm⁻¹": -2.5}]}, {"r²SCAN_wavenumber_cm⁻¹": 365, "degeneracy": 1, "lies": "in the gap between the host's phonon bands, from 342 to 538 cm⁻¹", "shares_of_its_kinetic_energy": {"P#1": 0.3, "Ga#9": 0.19, "F#2": 0.15, "N#3": 0.09, "Ga#5": 0.06, "N#4": 0.02}, "moves_for_a_longest_of_1": {"P#1": "0.91 -0.35 0.23", "F#2": "0.37 0.59 0.55", "N#3": "0.79 0.04 0.05", "N#4": "0.15 -0.21 0.31", "Ga#5": "-0.20 -0.17 -0.14", "Ga#7": "-0.09 0.01 0.11", "Ga#8": "0.04 0.03 -0.02", "Ga#9": "-0.35 -0.01 -0.40", "Ga#10": "-0.01 -0.10 0.01"}, "changes_of_bonds_with_those_moves": {"P#1–Ga#9": 1.32, "P#1–Ga#7": -0.62, "P#1–Ga#10": 0.27, "P#1–Ga#8": -0.87, "F#2–Ga#5": -1.17, "F#2–Ga#7": 0.53, "F#2–Ga#8": 0.39}, "direction_of_P#1's_move": "77° from the c axis"}], "light_atoms_in_r²SCAN": [{"atom": "P#1", "neighbours_Å": {"N#3": 1.708, "N#4": 1.781, "Ga#6": 2.152, "Ga#9": 2.46, "Ga#7": 2.589, "Ga#10": 2.717, "Ga#8": 2.731}, "principal_axes": [{"axis": "-0.94 -0.31 -0.17", "force_constant_eV/Å²": 30.4, "own_wavenumber_cm⁻¹": 517, "quartiles_cm⁻¹": [280, 370, 560]}, {"axis": "-0.30 0.45 0.84", "force_constant_eV/Å²": 26.1, "own_wavenumber_cm⁻¹": 478, "quartiles_cm⁻¹": [260, 470, 560]}, {"axis": "-0.18 0.84 -0.52", "force_constant_eV/Å²": 20.5, "own_wavenumber_cm⁻¹": 424, "quartiles_cm⁻¹": [300, 350, 470]}]}, {"atom": "F#2", "neighbours_Å": {"Ga#5": 1.929, "Ga#7": 2.161, "Ga#8": 2.177}, "principal_axes": [{"axis": "-0.86 -0.42 -0.29", "force_constant_eV/Å²": 13.6, "own_wavenumber_cm⁻¹": 442, "quartiles_cm⁻¹": [450, 450, 450]}, {"axis": "-0.51 0.80 0.32", "force_constant_eV/Å²": 4.25, "own_wavenumber_cm⁻¹": 247, "quartiles_cm⁻¹": [210, 230, 260]}, {"axis": "-0.10 -0.42 0.90", "force_constant_eV/Å²": 3.37, "own_wavenumber_cm⁻¹": 220, "quartiles_cm⁻¹": [170, 210, 230]}]}], "bonds_by_method_Å": {"P#1–N#3": {"r²SCAN": 1.708, "HSE06": 1.708, "PBEsol": 1.726}, "F#2–Ga#5": {"r²SCAN": 1.929, "HSE06": 1.923, "PBEsol": 1.94}}, "host_crystal": {"primitive_cell_Å": ["3.1839 0.0000 0.0000", "-1.5920 2.7574 0.0000", "0.0000 0.0000 5.1846"], "supercell_matrices": {"72 sites": [[-2, 1, 1], [2, -1, 1], [3, 3, 1]]}}, "run_times": ["r²SCAN relaxation, force constants and local modes, in VASP, in the small cell (73 atoms): 9,435 s on 16 vCPUs (AMD EPYC).", "HSE06 relaxation and displacements, in VASP, in the small cell (73 atoms): 3,629 s on 32 vCPUs (AMD EPYC).", "PBEsol relaxation and displacements, in VASP, in the small cell (73 atoms): 939 s on 16 vCPUs (AMD EPYC).", "RPBE relaxation and displacements, in VASP, in the small cell (73 atoms): 609 s on 16 vCPUs (AMD EPYC).", "r²SCAN single point at another spin, in VASP, in the small cell (73 atoms): 211 s on 16 vCPUs (AMD EPYC)."]}